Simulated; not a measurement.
{"what": "One H atom of 5 eV hits fluorinated monoclinic HfO₂(-111), with 18.3 F per nm², along the normal, as an ion from a plasma would", "aimed_at": "a point 0.1 Å from the highest Hf atom", "series": "Other records change one of the energy, the projectile, the angle, the aim and the surface.", "method": "Born–Oppenheimer dynamics on r²SCAN forces from plane-wave PAW DFT in VASP, at a cutoff of 400 eV, with the PAW files F_GW_new, Hf_sv_GW, O_GW_new and H_GW, the Γ point, Gaussian smearing of 0.08 eV and no dipole correction. Our script moved the atoms by velocity Verlet, with a varying time step. The slab was relaxed in r²SCAN, to forces of 0.04 eV/Å, and starts at rest, with no thermal or zero-point motion. The H arrives as a neutral atom with 5 eV far from the surface, and stands for an ion that has been neutralised on its way in. It starts spin-polarised, and the total spin is free to change. The atoms at the slab's back are on weak springs, with friction and a mass of at least 16 daltons, so that they take up the shock as a deep solid would. Atoms over 4.6 Å to the side of the first contact have a weaker friction, which takes up what would have spread sideways, unless the projectile has touched them or they're off their sites. Spin-polarised states are tried as atoms come loose. They're also tried every 70 steps while a bond is broken. If a trial's state is lower, and the atom or group that gains the moment is loose, that gets the difference back as motion, having been pulled back by too high a state. Otherwise the difference is lost. Whatever comes clear of the slab is taken out of the cell, and its energy is corrected for the rest of its way by calculating it and the slab apart. The run ends 60 fs after the last atom had 1 eV or was on its way out, or at a limit of time or steps. It goes on for up to 510 fs after the hardest collision while a halogen, or a projectile heavier than He, is driven in and most of the energy is potential, since it may then rebound. If a bond has changed, an atom other than H is over 2 Å from its place, or the slab has gained or lost an atom, it's then relaxed with its back held, which is a sudden quench.", "surface": "The slab was cut from the bulk crystal, with 3 trilayers, of which the lowest is held. Some of the top layer's O were each exchanged for two F, at places that were sought with the learned potential PET-MAD and ranked in r²SCAN+rVV10. That layer is an oxyfluoride, with about a quarter of the F below the surface. Its back has the same ending, which is held too. The cell is Hf₃₆O₄₈F₄₈, over 131 Å², and 10.8 Å thick. Here only 45 atoms count as its back, and the rest are free.", "known_errors": "This is one trajectory, and no yield or mean. The first collision changes smoothly with the aim and the energy, but what leaves and what damage stays can change wholly with a shift of a few tenths of an Å, as a real surface's vibrations would bring. The surface is undamaged, where one under a plasma is soon disordered. The electrons stay in their ground state, so an ion's neutralisation energy and any heating of the electrons are left out. Along the part of its path that lies no more than 1 Å outside the slab, Lindhard and Scharff's formula puts the projectile's loss to them at 1.1 eV (23% of its energy), which is only a rough guide for so slow an atom, and ignores the slab's gap, which should lessen it. The usual cells' sizes and frictions were tested with the learned potential NEP89 and a ZBL repulsion, on 780 impacts of Ar at 25 to 75 eV on 13 surfaces, against cells of about 800 to 1,500 atoms, which for the amorphous ones were wider but no deeper. The projectile's fate was the same in 97%, and the energy that it kept differed by a mean 0.4% of the impact's. Where either cell lost an atom off its top, both lost as many in about 70%. The counts of broken bonds differed by 28% of their mean. This sort of impact hasn't been checked against measurements.", "doubts": ["Some of these results are doubtful; see the notes after them."], "depths": "Depths count down from the host's top, which is the highest atom of its own elements in the slab at rest, outside any loose molecule, and are negative above that. Bonds are judged by distance.", "first_atoms_near_the_line_of_flight_in_r²SCAN": [{"atom": "F", "depth_Å": -1.78, "off_the_line_by_Å": 0.54, "bonded_to": "1 Hf", "its_shortest_bond_Å": 1.88, "Bader_charge_e": -0.63}, {"atom": "Hf", "depth_Å": 0.0, "off_the_line_by_Å": 0.1, "bonded_to": "3 O and 5 F", "its_shortest_bond_Å": 1.88, "Bader_charge_e": 2.75}, {"atom": "F", "depth_Å": 0.72, "off_the_line_by_Å": 1.97, "bonded_to": "3 Hf", "its_shortest_bond_Å": 2.18, "Bader_charge_e": -0.79}, {"atom": "O", "depth_Å": 1.71, "off_the_line_by_Å": 1.31, "bonded_to": "3 Hf", "its_shortest_bond_Å": 2.05, "Bader_charge_e": -1.29}], "outcome_in_r²SCAN": "The H is reflected, and keeps 4.27 eV (85.4% of its energy). Nothing else leaves within 103 fs. No bond is left broken or new.", "the_trajectory_in_r²SCAN": {"fs": 103, "steps": 154, "the_projectile's_greatest_depth_Å": -1.38, "its_closest_approaches_Å": {"F": 0.77, "Hf": 1.98, "O": 1.53}, "what_came_clear": [{"what": "H", "through": "the top", "clear_after_fs": 42, "kinetic_energy_far_away_eV": 4.27, "degrees_from_the_normal": 50, "turned_by_degrees": 130, "cost_of_the_rest_of_its_way_when_taken_out_eV": 0.01}], "greatest_kinetic_energy_of_one_of_the_slab's_atoms_eV": {"O": {"in_the_trajectory": 0.05, "from_a_head-on_collision_of_two_free_atoms": 1.12}, "Hf": {"in_the_trajectory": 0.04, "from_a_head-on_collision_of_two_free_atoms": 0.11}, "F": {"in_the_trajectory": 0.46, "from_a_head-on_collision_of_two_free_atoms": 0.96}}, "where_the_energy_is_at_the_end_eV": {"the_motion_of_all_that_left": 4.27, "the_motion_of_all_that_stayed": 0.33, "potential_energy": 0.43, "taken_up_by_friction": 0.02, "lost_in_changes_of_electronic_state": 0.0, "lost_by_the_total's_error": -0.06}, "some_steps": {"columns": ["fs", "the projectile's depth, Å", "its kinetic energy, eV", "its nearest atom, Å", "the slab's kinetic energy, eV", "the potential energy, eV"], "rows": [[0.3, -4.54, 5.01, "F 2.81", 0.0, -0.01], [2.3, -3.91, 4.97, "F 2.20", 0.0, 0.03], [4.4, -3.28, 4.62, "F 1.60", 0.0, 0.38], [6.6, -2.66, 3.69, "F 1.05", 0.0, 1.39], [8.4, -2.22, 2.24, "F 0.77", 0.07, 2.81], [9.3, -2.1, 2.69, "F 0.83", 0.21, 2.17], [11.8, -1.84, 3.91, "F 1.40", 0.46, 0.71], [14.0, -1.63, 4.1, "O 1.86", 0.51, 0.46], [21.0, -1.38, 4.2, "O 1.90", 0.36, 0.51], [27.9, -1.65, 3.29, "F 1.42", 0.32, 1.43], [34.8, -2.69, 4.21, "F 2.17", 0.42, 0.39], [41.4, -3.89, 4.29, "F 3.04", 0.45, 0.27], [81.8, null, null, null, 0.23, 0.52]]}}, "the_hardest_collision": {"about": "The step with the greatest force on the projectile, before anything had left. Its potential energy counts from the slab at rest and the projectile far away, and is a single point in each method on r²SCAN's structures.", "fs": 8.4, "depth_Å": -2.22, "nearest_atom": "F", "distance_Å": 0.77, "r²SCAN_force_eV_per_Å": 17.3, "the_projectile's_kinetic_energy_eV": 2.24, "potential_energy_eV": {"r²SCAN": 2.81, "r²SCAN+rVV10": 2.77, "PBEsol": 2.64, "RPBE": 3.15}, "the_methods'_spread": "0.51 eV, which is 10% of the impact's energy"}, "starting_structure": {"about": "36 atoms at and beneath the first contact, relaxed in r²SCAN. All places are in Cartesian Å, with x and y from the aim, and z from the host's top. The line of flight crosses x = y = 0 at z = 0.00.", "cell": [[11.87, 0.0, 0.0], [-4.945, 11.033, 0.0], [0.0, 0.0, 24.8]], "r²SCAN_gap_on_these_k-points_eV": 5.22, "atoms": ["F 0.24 0.48 1.78", "F 3.10 1.10 1.19", "F -3.17 -2.58 1.19", "F 1.48 3.19 0.96", "F 0.81 -4.17 0.96", "F -2.21 0.02 0.89", "F 1.67 -1.21 0.64", "F -3.94 2.47 0.64", "F -1.04 2.16 0.33", "Hf -0.09 -0.03 0.00", "O -0.93 -1.87 -0.09", "Hf -3.02 -1.43 -0.29", "Hf 3.25 2.25 -0.29", "Hf 0.15 3.62 -0.48", "Hf -0.51 -3.74 -0.48", "F 1.21 1.55 -0.72", "Hf 2.80 -1.57 -0.98", "Hf -2.80 2.10 -0.98", "F 1.49 -3.29 -1.08", "F -4.12 0.39 -1.08", "F 2.15 4.07 -1.09", "O 3.69 0.29 -1.21", "O -2.58 -3.39 -1.21", "O -1.92 3.96 -1.21", "O -1.66 0.37 -1.43", "O 1.05 -0.79 -1.71", "O 0.15 3.21 -2.42", "O -3.30 -1.43 -2.73", "O 2.96 2.24 -2.73", "O -2.52 2.19 -3.08", "O 3.09 -1.49 -3.08", "O -0.92 -1.66 -3.54", "Hf -2.02 0.13 -3.55", "Hf 1.03 -1.03 -3.77", "O -0.07 0.76 -3.78", "Hf 1.22 2.31 -3.97"]}, "notes_on_the_results": {"doubts": ["The total energy rose by up to 0.13 eV (3% of the impact's energy). By the end it was only 0.06 eV off."]}, "run_times": ["r²SCAN relaxation in VASP (132 atoms): 1,731 s on 32 vCPUs (AMD EPYC).", "single points of a free atom or molecule in VASP, in several spin states (r²SCAN) (1 atoms): 30 s on 16 vCPUs (AMD EPYC).", "a leg of a r²SCAN trajectory in VASP, 6 runs (133 atoms): 1,198 to 7,614 s each on 32 vCPUs (AMD EPYC, Intel Xeon).", "single points in VASP (r²SCAN, r²SCAN+rVV10, PBEsol, RPBE), 2 runs (132 to 133 atoms): 383 to 1,607 s each on 32 vCPUs (AMD EPYC, Intel Xeon).", "single points of a free atom or molecule in VASP, in several spin states (r²SCAN, r²SCAN+rVV10, PBEsol, RPBE) (1 atoms): 65 s on 16 vCPUs (AMD EPYC).", "r²SCAN single point in VASP, with Bader's charges by critic2 (132 atoms): 262 s on 32 vCPUs (AMD EPYC)."]}